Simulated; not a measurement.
{"series": "N replaced by 3 Cl, on bare ZrN(100)", "what_changes": "the coverage", "about": "These values are gathered from the members' own records, and the series may have further members that aren't given here. A pair of members is compared in the methods that have both. The methods disagree on it if two put it in opposite orders, each by more than any stated margin, and it's otherwise too close to tell if one is within that margin. Signs are counted likewise. A percentage is null where the mean size is within the margin. Agreement between methods doesn't show that they're right.", "quantities": [{"quantity": "the mean energy of N(surface) + 3 HCl(g) → 3 Cl(surface) + NH₃(g), in eV", "methods_and_checks": ["r²SCAN+rVV10, on the lowest structures that a search on learned potentials and DFT's relaxations found. A mean or a change counts from the starting surface. RPBE and rev-vdW-DF2 are single points on the r²SCAN+rVV10 structures and lattice, and of those only rev-vdW-DF2 has dispersion. The cell keeps the untreated lattice, so a modified layer can be strained. Energies have no zero-point, thermal or spin–orbit terms, and none is a barrier. These values haven't been checked against measurements."], "members": [{"member": "1.2 per nm², or 1/8 for each (1×1) cell of the unreconstructed face", "note": "The added atoms lie on the surface, and break none of its back bonds.", "r²SCAN+rVV10": -4.92, "RPBE": -3.76, "rev-vdW-DF2": -4.27}, {"member": "2.4 per nm², or 1/4 for each (1×1) cell of the unreconstructed face", "note": "The added atoms lie on the surface, and break none of its back bonds.", "r²SCAN+rVV10": -4.45, "RPBE": -2.99, "rev-vdW-DF2": -3.83}, {"member": "4.8 per nm², or 1/2 for each (1×1) cell of the unreconstructed face", "note": "Back bonds broken in the cell, besides those of the atoms that were exchanged: 2. Added atoms that lie beneath a neighbour: 0. Atoms other than H, N, O, S and halogens that lie over 1.2 Å from the starting places that they best match: 2 Zr (up to 3.2 Å; 2 lifted by over 1.5 Å, and at most 2.4).", "r²SCAN+rVV10": -3.54, "RPBE": -2.0, "rev-vdW-DF2": -3.11}], "agreement": {"margin": 0.03, "all methods": {"on_each_member's_sign": {"agree": 3, "disagree": 0}, "on_each_pair's_order": {"agree": 3, "disagree": 0}}, "RPBE against r²SCAN+rVV10": {"on_each_member's_sign": {"agree": 3, "disagree": 0}, "on_each_pair's_order": {"agree": 3, "disagree": 0}, "mean_difference": 1.39, "mean_absolute_difference_as_percent_of_the_mean_size": 32.2, "mean_absolute_difference_in_changes_between_members_as_percent_of_their_mean_size": 27.5}, "rev-vdW-DF2 against r²SCAN+rVV10": {"on_each_member's_sign": {"agree": 3, "disagree": 0}, "on_each_pair's_order": {"agree": 3, "disagree": 0}, "mean_difference": 0.567, "mean_absolute_difference_as_percent_of_the_mean_size": 13.2, "mean_absolute_difference_in_changes_between_members_as_percent_of_their_mean_size": 15.9}}}, {"quantity": "the change of the work function, in eV", "methods_and_checks": [{"for": ["1.2 per nm², or 1/8 for each (1×1) cell of the unreconstructed face", "2.4 per nm², or 1/4 for each (1×1) cell of the unreconstructed face"], "about": "r²SCAN+rVV10, on the lowest structures that a search on learned potentials and DFT's relaxations found. A mean or a change counts from the starting surface. RPBE and rev-vdW-DF2 are single points on the r²SCAN+rVV10 structures and lattice, and of those only rev-vdW-DF2 has dispersion. The cell keeps the untreated lattice, so a modified layer can be strained. Energies have no zero-point, thermal or spin–orbit terms, and none is a barrier. These values haven't been checked against measurements."}, {"for": ["4.8 per nm², or 1/2 for each (1×1) cell of the unreconstructed face"], "about": "r²SCAN+rVV10, on the lowest structures that a search on learned potentials and DFT's relaxations found. A mean or a change counts from the starting surface. RPBE and rev-vdW-DF2 are single points on the r²SCAN+rVV10 structures and lattice, and of those only rev-vdW-DF2 has dispersion. The cell keeps the untreated lattice, so a modified layer can be strained. Energies have no zero-point, thermal or spin–orbit terms, and none is a barrier. These values haven't been checked against measurements. A rebuilt layer's shift of levels depends on the structure that its search ended in, which all the methods share. In 76 such layers a second search moved it by a mean 22% (0.24 eV) in r²SCAN+rVV10, and by up to 2 eV, with a change of sign. It moved 78 plain overlayers' shifts by a mean 4%, and seven of those by 0.05 to 0.5 eV."}], "members": [{"member": "1.2 per nm², or 1/8 for each (1×1) cell of the unreconstructed face", "r²SCAN+rVV10": 2.2, "RPBE": 2.26, "rev-vdW-DF2": 2.02}, {"member": "2.4 per nm², or 1/4 for each (1×1) cell of the unreconstructed face", "r²SCAN+rVV10": 3.03, "RPBE": 3.02, "rev-vdW-DF2": 2.72}, {"member": "4.8 per nm², or 1/2 for each (1×1) cell of the unreconstructed face", "r²SCAN+rVV10": 2.51, "RPBE": 2.54, "rev-vdW-DF2": 2.24}], "agreement": {"margin": 0.03, "all methods": {"on_each_member's_sign": {"agree": 3, "disagree": 0}, "on_each_pair's_order": {"agree": 3, "disagree": 0}}, "RPBE against r²SCAN+rVV10": {"on_each_member's_sign": {"agree": 3, "disagree": 0}, "on_each_pair's_order": {"agree": 3, "disagree": 0}, "mean_difference": 0.0267, "mean_absolute_difference_as_percent_of_the_mean_size": 1.3, "mean_absolute_difference_in_changes_between_members_as_percent_of_their_mean_size": 8.4}, "rev-vdW-DF2 against r²SCAN+rVV10": {"on_each_member's_sign": {"agree": 3, "disagree": 0}, "on_each_pair's_order": {"agree": 3, "disagree": 0}, "mean_difference": -0.253, "mean_absolute_difference_as_percent_of_the_mean_size": 9.8, "mean_absolute_difference_in_changes_between_members_as_percent_of_their_mean_size": 15.7}}}, {"quantity": "the energy to take off ZrCl(g), in eV", "methods_and_checks": ["r²SCAN+rVV10. Each value is one local removal from the lowest structure that a search found, with ligands from within 5 Å. What stays behind was only relaxed, so a value is an upper bound, and can jump by several eV between members with the atom that was within reach and how well its hole heals. All the methods share those structures, so their agreement doesn't make such a jump a trend in etching. None has been checked against a measurement. RPBE and rev-vdW-DF2 are single points on the r²SCAN+rVV10 structures and lattice, and of those only rev-vdW-DF2 has dispersion. The cell keeps the untreated lattice, so a modified layer can be strained. Energies have no zero-point, thermal or spin–orbit terms, and none is a barrier."], "members": [{"member": "1.2 per nm², or 1/8 for each (1×1) cell of the unreconstructed face", "note": "Bonds cut: 5 Zr–N. It had 1 of its 1 ligand already.", "r²SCAN+rVV10": 8.33, "RPBE": 7.13, "rev-vdW-DF2": 8.62}, {"member": "2.4 per nm², or 1/4 for each (1×1) cell of the unreconstructed face", "note": "Bonds cut: 3 Zr–N and 4 Zr–Cl. It had 1 of its 1 ligand, but by the net change it left 1 of those behind, and took 1 from other atoms.", "r²SCAN+rVV10": 7.21, "RPBE": 5.64, "rev-vdW-DF2": 7.42}, {"member": "4.8 per nm², or 1/2 for each (1×1) cell of the unreconstructed face", "note": "Bonds cut: 1 Zr–N and 3 Zr–Cl. It had 1 of its 1 ligand already.", "r²SCAN+rVV10": 6.31, "RPBE": 4.72, "rev-vdW-DF2": 6.7}], "agreement": {"margin": 0.03, "all methods": {"on_each_member's_sign": {"agree": 3, "disagree": 0}, "on_each_pair's_order": {"agree": 3, "disagree": 0}}, "RPBE against r²SCAN+rVV10": {"on_each_member's_sign": {"agree": 3, "disagree": 0}, "on_each_pair's_order": {"agree": 3, "disagree": 0}, "mean_difference": -1.45, "mean_absolute_difference_as_percent_of_the_mean_size": 20.0, "mean_absolute_difference_in_changes_between_members_as_percent_of_their_mean_size": 19.3}, "rev-vdW-DF2 against r²SCAN+rVV10": {"on_each_member's_sign": {"agree": 3, "disagree": 0}, "on_each_pair's_order": {"agree": 3, "disagree": 0}, "mean_difference": 0.297, "mean_absolute_difference_as_percent_of_the_mean_size": 4.1, "mean_absolute_difference_in_changes_between_members_as_percent_of_their_mean_size": 8.9}}}, {"quantity": "the energy to take off ZrCl₄(g), in eV", "methods_and_checks": ["r²SCAN+rVV10. Each value is one local removal from the lowest structure that a search found, with ligands from within 5 Å. What stays behind was only relaxed, so a value is an upper bound, and can jump by several eV between members with the atom that was within reach and how well its hole heals. All the methods share those structures, so their agreement doesn't make such a jump a trend in etching. None has been checked against a measurement. RPBE and rev-vdW-DF2 are single points on the r²SCAN+rVV10 structures and lattice, and of those only rev-vdW-DF2 has dispersion. The cell keeps the untreated lattice, so a modified layer can be strained. Energies have no zero-point, thermal or spin–orbit terms, and none is a barrier."], "members": [{"member": "2.4 per nm², or 1/4 for each (1×1) cell of the unreconstructed face", "note": "Bonds cut: 5 Zr–N and 5 Zr–Cl. It had 1 of its 4 ligands, and took 3 from other atoms.", "r²SCAN+rVV10": 5.85, "RPBE": 2.95, "rev-vdW-DF2": 5.33}, {"member": "4.8 per nm², or 1/2 for each (1×1) cell of the unreconstructed face", "note": "Bonds cut: 1 Zr–N and 3 Zr–Cl. It had 4 of its 4 ligands already.", "r²SCAN+rVV10": 2.39, "RPBE": -0.55, "rev-vdW-DF2": 2.08}], "agreement": {"margin": 0.03, "all methods": {"on_each_member's_sign": {"agree": 1, "disagree": 1}, "on_each_pair's_order": {"agree": 1, "disagree": 0}}, "RPBE against r²SCAN+rVV10": {"on_each_member's_sign": {"agree": 1, "disagree": 1}, "on_each_pair's_order": {"agree": 1, "disagree": 0}, "mean_difference": -2.92, "mean_absolute_difference_as_percent_of_the_mean_size": 70.9, "mean_absolute_difference_in_changes_between_members_as_percent_of_their_mean_size": 1.2}, "rev-vdW-DF2 against r²SCAN+rVV10": {"on_each_member's_sign": {"agree": 2, "disagree": 0}, "on_each_pair's_order": {"agree": 1, "disagree": 0}, "mean_difference": -0.415, "mean_absolute_difference_as_percent_of_the_mean_size": 10.1, "mean_absolute_difference_in_changes_between_members_as_percent_of_their_mean_size": 6.1}}}]}